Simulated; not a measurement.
{"series": "added HF, on hydroxylated monoclinic HfO₂(001), with 7.6 bridging OH per nm²", "what_changes": "the coverage", "about": "These values are gathered from the members' own records, and the series may have further members that aren't given here. A pair of members is compared in the methods that have both. The methods disagree on it if two put it in opposite orders, each by more than any stated margin, and it's otherwise too close to tell if one is within that margin. Signs are counted likewise. A percentage is null where the mean size is within the margin. Agreement between methods doesn't show that they're right.", "quantities": [{"quantity": "the mean energy of HF(g) → HF(surface, split or whole), in eV", "methods_and_checks": ["r²SCAN+rVV10, on the lowest structures that a search on learned potentials and DFT's relaxations found. A mean or a change counts from the starting surface. RPBE, rev-vdW-DF2 and HSE06 are single points on the r²SCAN+rVV10 structures and lattice, and of those only rev-vdW-DF2 has dispersion. The cell keeps the untreated lattice, so a modified layer can be strained. Energies have no zero-point, thermal or spin–orbit terms, and none is a barrier. These values haven't been checked against measurements."], "members": [{"member": "0.9 per nm², or 1/4 for each (1×1) cell of the unreconstructed face", "note": "The added atoms lie on the surface, and break none of its back bonds. Still whole: 0 of the 1 HF.", "r²SCAN+rVV10": -1.67, "RPBE": -0.9, "rev-vdW-DF2": -1.43, "HSE06": -1.32}, {"member": "1.9 per nm², or 1/2 for each (1×1) cell of the unreconstructed face", "note": "The added atoms lie on the surface, and break none of its back bonds. Still whole: 0 of the 2 HF.", "r²SCAN+rVV10": -1.79, "RPBE": -0.98, "rev-vdW-DF2": -1.52, "HSE06": -1.46}, {"member": "3.8 per nm², or 1 for each (1×1) cell of the unreconstructed face", "note": "The added atoms lie on the surface, and break none of its back bonds. Still whole: 0 of the 4 HF.", "r²SCAN+rVV10": -1.67, "RPBE": -0.9, "rev-vdW-DF2": -1.41, "HSE06": -1.36}, {"member": "5.7 per nm², or 3/2 for each (1×1) cell of the unreconstructed face", "note": "Back bonds broken in the cell: 2 (2 of them to the starting surface's bridging OH, NHₓ or F). Added atoms that lie beneath a neighbour, other than H on N, O or a halogen: 0. Still whole: 0 of the 6 HF. Formed, and still on the surface: 2 H₂O (2 bonded to an atom of the surface).", "r²SCAN+rVV10": -1.62, "RPBE": -0.8, "rev-vdW-DF2": -1.37, "HSE06": -1.27}, {"member": "7.6 per nm², or 2 for each (1×1) cell of the unreconstructed face", "note": "Back bonds broken in the cell: 4 (2 of them to the starting surface's bridging OH, NHₓ or F). Added atoms that lie beneath a neighbour, other than H on N, O or a halogen: 0. Still whole: 0 of the 8 HF. Formed, and still on the surface: 4 H₂O (4 bonded to an atom of the surface).", "r²SCAN+rVV10": -1.54, "RPBE": -0.73, "rev-vdW-DF2": -1.29, "HSE06": -1.18}], "agreement": {"margin": 0.03, "all methods": {"on_each_member's_sign": {"agree": 5, "disagree": 0}, "on_each_pair's_order": {"agree": 9, "disagree": 0, "too_close_to_tell": 1}}, "RPBE against r²SCAN+rVV10": {"on_each_member's_sign": {"agree": 5, "disagree": 0}, "on_each_pair's_order": {"agree": 9, "disagree": 0, "too_close_to_tell": 1}, "mean_difference": 0.796, "mean_absolute_difference_as_percent_of_the_mean_size": 48.0, "mean_absolute_difference_in_changes_between_members_as_percent_of_their_mean_size": 25.5}, "rev-vdW-DF2 against r²SCAN+rVV10": {"on_each_member's_sign": {"agree": 5, "disagree": 0}, "on_each_pair's_order": {"agree": 9, "disagree": 0, "too_close_to_tell": 1}, "mean_difference": 0.254, "mean_absolute_difference_as_percent_of_the_mean_size": 15.3, "mean_absolute_difference_in_changes_between_members_as_percent_of_their_mean_size": 12.7}, "HSE06 against r²SCAN+rVV10": {"on_each_member's_sign": {"agree": 5, "disagree": 0}, "on_each_pair's_order": {"agree": 9, "disagree": 0, "too_close_to_tell": 1}, "mean_difference": 0.34, "mean_absolute_difference_as_percent_of_the_mean_size": 20.5, "mean_absolute_difference_in_changes_between_members_as_percent_of_their_mean_size": 21.8}}}, {"quantity": "the rise of the vacuum level over the slab's inside, in eV", "methods_and_checks": [{"for": ["0.9 per nm², or 1/4 for each (1×1) cell of the unreconstructed face", "1.9 per nm², or 1/2 for each (1×1) cell of the unreconstructed face", "3.8 per nm², or 1 for each (1×1) cell of the unreconstructed face"], "about": "r²SCAN+rVV10, on the lowest structures that a search on learned potentials and DFT's relaxations found. A mean or a change counts from the starting surface. RPBE, rev-vdW-DF2 and HSE06 are single points on the r²SCAN+rVV10 structures and lattice, and of those only rev-vdW-DF2 has dispersion. The cell keeps the untreated lattice, so a modified layer can be strained. Energies have no zero-point, thermal or spin–orbit terms, and none is a barrier. These values haven't been checked against measurements."}, {"for": ["5.7 per nm², or 3/2 for each (1×1) cell of the unreconstructed face", "7.6 per nm², or 2 for each (1×1) cell of the unreconstructed face"], "about": "r²SCAN+rVV10, on the lowest structures that a search on learned potentials and DFT's relaxations found. A mean or a change counts from the starting surface. RPBE, rev-vdW-DF2 and HSE06 are single points on the r²SCAN+rVV10 structures and lattice, and of those only rev-vdW-DF2 has dispersion. The cell keeps the untreated lattice, so a modified layer can be strained. Energies have no zero-point, thermal or spin–orbit terms, and none is a barrier. These values haven't been checked against measurements. A rebuilt layer's shift of levels depends on the structure that its search ended in, which all the methods share. In 76 such layers a second search moved it by a mean 22% (0.24 eV) in r²SCAN+rVV10, and by up to 2 eV, with a change of sign. It moved 78 plain overlayers' shifts by a mean 4%, and seven of those by 0.05 to 0.5 eV."}], "members": [{"member": "0.9 per nm², or 1/4 for each (1×1) cell of the unreconstructed face", "r²SCAN+rVV10": -0.28, "RPBE": -0.25, "rev-vdW-DF2": -0.27, "HSE06": -0.29}, {"member": "1.9 per nm², or 1/2 for each (1×1) cell of the unreconstructed face", "r²SCAN+rVV10": -0.2, "RPBE": -0.17, "rev-vdW-DF2": -0.2, "HSE06": -0.19}, {"member": "3.8 per nm², or 1 for each (1×1) cell of the unreconstructed face", "r²SCAN+rVV10": 0.19, "RPBE": 0.22, "rev-vdW-DF2": 0.17, "HSE06": 0.23}, {"member": "5.7 per nm², or 3/2 for each (1×1) cell of the unreconstructed face", "r²SCAN+rVV10": -0.28, "RPBE": -0.24, "rev-vdW-DF2": -0.29, "HSE06": -0.27}, {"member": "7.6 per nm², or 2 for each (1×1) cell of the unreconstructed face", "r²SCAN+rVV10": -0.3, "RPBE": -0.26, "rev-vdW-DF2": -0.31, "HSE06": -0.29}], "agreement": {"margin": 0.03, "all methods": {"on_each_member's_sign": {"agree": 5, "disagree": 0}, "on_each_pair's_order": {"agree": 7, "disagree": 0, "too_close_to_tell": 3}}, "RPBE against r²SCAN+rVV10": {"on_each_member's_sign": {"agree": 5, "disagree": 0}, "on_each_pair's_order": {"agree": 7, "disagree": 0, "too_close_to_tell": 3}, "mean_difference": 0.034, "mean_absolute_difference_as_percent_of_the_mean_size": 13.6, "mean_absolute_difference_in_changes_between_members_as_percent_of_their_mean_size": 2.8}, "rev-vdW-DF2 against r²SCAN+rVV10": {"on_each_member's_sign": {"agree": 5, "disagree": 0}, "on_each_pair's_order": {"agree": 7, "disagree": 0, "too_close_to_tell": 3}, "mean_difference": -0.006, "mean_absolute_difference_as_percent_of_the_mean_size": 4.0, "mean_absolute_difference_in_changes_between_members_as_percent_of_their_mean_size": 6.6}, "HSE06 against r²SCAN+rVV10": {"on_each_member's_sign": {"agree": 5, "disagree": 0}, "on_each_pair's_order": {"agree": 7, "disagree": 0, "too_close_to_tell": 3}, "mean_difference": 0.012, "mean_absolute_difference_as_percent_of_the_mean_size": 6.4, "mean_absolute_difference_in_changes_between_members_as_percent_of_their_mean_size": 9.4}}}, {"quantity": "the energy to take off H₂O(g), in eV", "methods_and_checks": ["r²SCAN+rVV10. Each value is one local removal from the lowest structure that a search found, with ligands from within 5 Å. What stays behind was only relaxed, so a value is an upper bound, and can jump by several eV between members with the atom that was within reach and how well its hole heals. All the methods share those structures, so their agreement doesn't make such a jump a trend in etching. None has been checked against a measurement. RPBE, rev-vdW-DF2 and HSE06 are single points on the r²SCAN+rVV10 structures and lattice, and of those only rev-vdW-DF2 has dispersion. The cell keeps the untreated lattice, so a modified layer can be strained. Energies have no zero-point, thermal or spin–orbit terms, and none is a barrier."], "members": [{"member": "0.9 per nm², or 1/4 for each (1×1) cell of the unreconstructed face", "note": "Bonds cut: 2 Hf–O and 1 O–H. It had 1 of its 2 ligands, and took 1 from other atoms. With the rest in its lowest known form it would be 1.21 eV in r²SCAN+rVV10.", "r²SCAN+rVV10": 1.52, "RPBE": 0.63, "rev-vdW-DF2": 1.32, "HSE06": 1.16}, {"member": "1.9 per nm², or 1/2 for each (1×1) cell of the unreconstructed face", "note": "Bonds cut: 1 O–H and 2 Hf–O. It had 1 of its 2 ligands, and took 1 from other atoms.", "r²SCAN+rVV10": 1.44, "RPBE": 0.48, "rev-vdW-DF2": 1.18, "HSE06": 1.1}, {"member": "3.8 per nm², or 1 for each (1×1) cell of the unreconstructed face", "note": "Bonds cut: 2 Hf–O and 1 O–H. It had 1 of its 2 ligands, and took 1 from other atoms.", "r²SCAN+rVV10": 1.49, "RPBE": 0.59, "rev-vdW-DF2": 1.23, "HSE06": 1.17}, {"member": "5.7 per nm², or 3/2 for each (1×1) cell of the unreconstructed face", "note": "Bonds cut: 1 Hf–O. It had 2 of its 2 ligands already.", "r²SCAN+rVV10": 1.12, "RPBE": 0.08, "rev-vdW-DF2": 0.91, "HSE06": 0.64}, {"member": "7.6 per nm², or 2 for each (1×1) cell of the unreconstructed face", "note": "Bonds cut: 1 Hf–O. It had 2 of its 2 ligands already.", "r²SCAN+rVV10": 1.07, "RPBE": 0.12, "rev-vdW-DF2": 0.87, "HSE06": 0.62}], "agreement": {"margin": 0.03, "all methods": {"on_each_member's_sign": {"agree": 5, "disagree": 0}, "on_each_pair's_order": {"agree": 8, "disagree": 1, "too_close_to_tell": 1}}, "RPBE against r²SCAN+rVV10": {"on_each_member's_sign": {"agree": 5, "disagree": 0}, "on_each_pair's_order": {"agree": 8, "disagree": 1, "too_close_to_tell": 1}, "mean_difference": -0.948, "mean_absolute_difference_as_percent_of_the_mean_size": 71.4, "mean_absolute_difference_in_changes_between_members_as_percent_of_their_mean_size": 28.3}, "rev-vdW-DF2 against r²SCAN+rVV10": {"on_each_member's_sign": {"agree": 5, "disagree": 0}, "on_each_pair's_order": {"agree": 9, "disagree": 0, "too_close_to_tell": 1}, "mean_difference": -0.226, "mean_absolute_difference_as_percent_of_the_mean_size": 17.0, "mean_absolute_difference_in_changes_between_members_as_percent_of_their_mean_size": 14.2}, "HSE06 against r²SCAN+rVV10": {"on_each_member's_sign": {"agree": 5, "disagree": 0}, "on_each_pair's_order": {"agree": 8, "disagree": 0, "too_close_to_tell": 2}, "mean_difference": -0.39, "mean_absolute_difference_as_percent_of_the_mean_size": 29.4, "mean_absolute_difference_in_changes_between_members_as_percent_of_their_mean_size": 33.9}}}, {"quantity": "the energy to take off HfF₄(g), in eV", "methods_and_checks": ["r²SCAN+rVV10. Each value is one local removal from the lowest structure that a search found, with ligands from within 5 Å. What stays behind was only relaxed, so a value is an upper bound, and can jump by several eV between members with the atom that was within reach and how well its hole heals. All the methods share those structures, so their agreement doesn't make such a jump a trend in etching. None has been checked against a measurement. RPBE, rev-vdW-DF2 and HSE06 are single points on the r²SCAN+rVV10 structures and lattice, and of those only rev-vdW-DF2 has dispersion. The cell keeps the untreated lattice, so a modified layer can be strained. Energies have no zero-point, thermal or spin–orbit terms, and none is a barrier."], "members": [{"member": "3.8 per nm², or 1 for each (1×1) cell of the unreconstructed face", "note": "Bonds cut: 7 Hf–O and 4 Hf–F. It had none of its 4 ligands, and took 4 from other atoms.", "r²SCAN+rVV10": 6.55, "RPBE": 3.05, "rev-vdW-DF2": 5.43, "HSE06": 5.17}, {"member": "5.7 per nm², or 3/2 for each (1×1) cell of the unreconstructed face", "note": "Bonds cut: 6 Hf–F and 7 Hf–O. It had none of its 4 ligands, and took 4 from other atoms.", "r²SCAN+rVV10": 7.56, "RPBE": 2.92, "rev-vdW-DF2": 6.13, "HSE06": 5.76}, {"member": "7.6 per nm², or 2 for each (1×1) cell of the unreconstructed face", "note": "Bonds cut: 5 Hf–F and 6 Hf–O. It had 1 of its 4 ligands, and took 3 from other atoms.", "r²SCAN+rVV10": 6.2, "RPBE": 1.48, "rev-vdW-DF2": 4.84, "HSE06": 4.27}], "agreement": {"margin": 0.03, "all methods": {"on_each_member's_sign": {"agree": 3, "disagree": 0}, "on_each_pair's_order": {"agree": 2, "disagree": 1}}, "RPBE against r²SCAN+rVV10": {"on_each_member's_sign": {"agree": 3, "disagree": 0}, "on_each_pair's_order": {"agree": 2, "disagree": 1}, "mean_difference": -4.29, "mean_absolute_difference_as_percent_of_the_mean_size": 63.3, "mean_absolute_difference_in_changes_between_members_as_percent_of_their_mean_size": 89.7}, "rev-vdW-DF2 against r²SCAN+rVV10": {"on_each_member's_sign": {"agree": 3, "disagree": 0}, "on_each_pair's_order": {"agree": 3, "disagree": 0}, "mean_difference": -1.3, "mean_absolute_difference_as_percent_of_the_mean_size": 19.3, "mean_absolute_difference_in_changes_between_members_as_percent_of_their_mean_size": 22.8}, "HSE06 against r²SCAN+rVV10": {"on_each_member's_sign": {"agree": 3, "disagree": 0}, "on_each_pair's_order": {"agree": 3, "disagree": 0}, "mean_difference": -1.7, "mean_absolute_difference_as_percent_of_the_mean_size": 25.2, "mean_absolute_difference_in_changes_between_members_as_percent_of_their_mean_size": 40.4}}}]}